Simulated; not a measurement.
{"material": "P-4m2 InGaP₂(100) [zincblende (110)] on I4/mmm Tb₂O₂Te(103)", "family": "junctions of semiconductors and insulators", "design": {"substrate": "Tb2O2Te", "film": "InGaP2", "fit": 1}, "method": "One abrupt interface between two stoichiometric slabs in vacuum, at 0 K, with the film strained to the substrate. Indices are on the axes of each space group's standard setting. Each crystal was relaxed beforehand in r²SCAN+rVV10 in VASP. The learned potential PET-MAD ranked its faces and endings, and with D3 chose the arrangement, and but for magnetic metals and some other magnets set the film's thinning and inner displacements and each slab's far face, which DFT holds as they are. r²SCAN+rVV10 in our DFT code (PAW, 480 eV, dipole correction) relaxed up to 6 Å on each side of the interface, and the same atoms of each slab alone, for up to three pairs of endings. The values are those of the pair with the highest work of separation less the cost of its two cuts, which is the potential's less what the bare slabs gain in DFT. Band edges are those of the unstrained bulk crystals in HSE06, plus any spin–orbit shift from r²SCAN in VASP, lined up by the atoms' potentials in each slab's middle, and followed to the interface along any field there.", "check_against_measurements": {"summary": "The valence offsets were compared with published measurements on 103 pairs, whatever face was measured, and the conduction offsets on 40, many of them derived from measured gaps. They were 0.91 and 0.93 eV off (root mean square). Half of the valence offsets were within 0.38 eV, but 19 missed by over 1 eV, and the worst by 3.9 eV. Sorted afterwards, those with a face that is said to be made neutral by a partly filled plane, or with a warning of a field, did no better than predicting no change, and those with a gap of over 6 eV were about 1.2 eV off. The work and the dipole are unchecked. About a fifth of the library was added after this comparison: most of its magnets, ordered alloys and semimetals, every crystal of over 24 atoms, and those with Pr, Nd or a noble gas.", "properties": {"valence offset": {"bar": "missed, with a mean error in a change of 0.92 eV, against a bar of 0.35 and 1.76 for predicting no change", "least_change_taken_as_resolved": "0.95 eV"}, "conduction offset": {"bar": "missed, with a mean error in a change of 0.70 eV, against a bar of 0.35 and 1.42 for predicting no change", "least_change_taken_as_resolved": "0.95 eV"}}}, "known_limit": "Where our DFT code holds a lanthanide's 4f shell in the core, it uses pslibrary's PAW files with an added f projector. That projector was set by agreement with VASP, so a repeat in VASP isn't wholly independent.", "warnings": ["Under this face, InGaP₂'s ordered cell has planes with unlike shares of In and Ga, where a random alloy's are alike. So its bare levels and the values belong to this ordering and ending, and needn't be the alloy's.", "The 4f electrons of Tb are held in the core, as for a trivalent atom, by pslibrary's PAW files with an added f projector that was set by agreement with VASP.", "InGaP₂ is a small ordered cell, which stands for a crystal whose mixed atoms are usually disordered. Its gap and band edges may differ from a random one's by a few tenths of an eV.", "Nothing tests how far the two crystals would react in time, or whether this interface could be grown. Other faces, endings or oxygen contents can give very different values."], "substrate": {"formula": "Tb2O2Te", "space_group": "I4/mmm", "lattice_lengths_A": [3.917, 3.917, 12.436], "face": "(103)", "cells_in_the_ending": 1, "outer_planes_before_relaxing": "O, Tb₂Te at 0.7 Å, O at 1.4 Å, O at 2.8 Å", "on_the_relaxed_bare_face": "each element's outermost atom lies at a depth of 0.0 Å for O, 0.7 Å for Te and 0.7 Å for Tb", "hse06_gap_eV": 1.76, "r2scan_rvv10_gap_without_spin_orbit_coupling_eV": 1.54, "spin_orbit_coupling_included": true, "bare_ionisation_energy_eV": 4.53, "bare_electron_affinity_eV": 2.77}, "film": {"formula": "InGaP2", "space_group": "P-4m2", "lattice_lengths_A": [3.985, 3.985, 5.709], "face": "(100)", "cells_in_the_ending": 1, "outer_planes_before_relaxing": "InP, GaP at 2.0 Å", "on_the_relaxed_bare_face": "each element's outermost atom lies at a depth of 0.0 Å for P, 0.6 Å for In and 2.1 Å for Ga", "note": "The lattice lengths are the unstrained crystal's, and the bare levels the strained film's.", "hse06_gap_eV": 1.78, "r2scan_rvv10_gap_without_spin_orbit_coupling_eV": 1.39, "spin_orbit_coupling_included": true, "bare_ionisation_energy_eV": 5.4, "bare_electron_affinity_eV": 3.62}, "fit": "3 cells of InGaP₂(100) on 2 of Tb₂O₂Te(103), with [010] along [010], in 67.0 Å² and 152 atoms; the film is strained by −0.1% and −1.7% in the plane and +0.5% along its normal", "values": {"valence_offset_eV": 0.17, "conduction_offset_eV": 0.19, "work_of_separation_J_per_m2": 0.74, "shortest_distance_across_A": 2.27, "interface_dipole_eV": 1.04, "alignment": "staggered (type II), with the lower conduction edge in Tb₂O₂Te and the higher valence edge in InGaP₂"}, "standard_errors": {}, "definitions": {"valence_offset_eV": "The film's valence edge less the substrate's.", "conduction_offset_eV": "The film's conduction edge less the substrate's.", "work_of_separation_J_per_m2": "The energy to part the interface into two relaxed slabs, with the film still strained.", "shortest_distance_across_A": "The shortest distance between an atom of the substrate and one of the film.", "interface_dipole_eV": "How far joining raises the film's levels against the substrate's, from where a common vacuum level puts them."}, "search": ["the learned potential PET-MAD, with D3's dispersion, relaxed 32 placings of 2 pairs of endings, and has a work of separation of 0.75 J/m² for this one", "Tb₂O₂Te ends, before relaxing and in one cell of its face, in O, Tb₂Te at 0.7 Å, O at 1.4 Å, O at 2.8 Å", "InGaP₂ ends, before relaxing and in one cell of its face, in InP, GaP at 2.0 Å", "InGaP₂'s indices are on its ordered cell's axes, and its (100) is the (110) face of its parent zincblende", "the potential has no spin, and was given Y in place of Tb"], "other_endings": ["in the same DFT with InGaP₂ ending in GaP, InP at 2.0 Å, which ranks 0.05 J/m² behind: valence offset −0.17 eV, conduction offset −0.16 eV, dipole +1.03 eV and work of separation 0.69 J/m², with a bare ionisation energy of 5.74 eV for InGaP₂ and Ga–O nearest across (its joined cell's furthest atom, of Ga, moved 0.72 Å)"], "bonding": "shortest distance across 2.27 Å (In–O, the film's atom first); contacts within 1.17 times their covalent radii and 0.7 Å of both atoms' shortest: In–O 1.5 per nm² at 2.27 Å, P–Tb 4.5 per nm² at 2.88–3.18 Å, In–Te 3.0 per nm² at 3.03–3.04 Å, In–Tb 1.5 per nm² at 3.36 Å", "structure": {"cell_A": [[3.917, 0.0, 0.0], [0.0, 17.11, 0.0], [0.0, 0.0, 60.48]], "symbols": "O Tb Te Tb O O Tb Te Tb O O Tb Te Tb O O Tb Te Tb O O Tb Te Tb O O Tb Te Tb O O Tb Te Tb O O Tb Te Tb O O Tb Te Tb O O Tb Te Tb O O Tb Te Tb O O Tb Te Tb O O Tb Te Tb O O Tb Te Tb O O Tb Te Tb O O Tb Te Tb O Ga P In P Ga P In P Ga P In P Ga P In P Ga P In P Ga P In P Ga P In P Ga P In P Ga P In P Ga P In P Ga P In P Ga P In P Ga P In P Ga P In P Ga P In P Ga P In P Ga P In P Ga P In P", "substrate_atoms": 80, "positions_from_the_learned_potential_A": [[1.96, 6.6, 7.46], [1.96, 4.49, 8.23], [3.91, 1.76, 8.11], [3.91, 7.38, 8.17], [3.92, 5.3, 8.89], [1.96, 4.02, 10.35], [1.96, 1.84, 10.9], [1.96, 7.6, 10.94], [3.92, 4.77, 11.09], [3.92, 2.64, 11.69], [1.96, 1.29, 13.08], [3.92, 7.7, 13.75], [1.96, 4.9, 13.79], [0.0, 2.09, 13.83], [1.96, 8.5, 14.5], [0.0, 7.16, 15.93], [3.92, 5.01, 16.6], [1.96, 2.21, 16.64], [1.96, 7.95, 16.68], [1.96, 5.81, 17.35], [0.0, 4.47, 18.78], [3.92, 2.32, 19.45], [0.0, 8.07, 19.49], [1.96, 5.26, 19.53], [1.96, 3.12, 20.2], [0.0, 1.78, 21.62], [1.96, 8.19, 22.29], [-0.0, 5.38, 22.33], [1.96, 2.57, 22.38], [1.96, 0.43, 23.05], [1.97, 7.67, 24.47], [1.98, 5.51, 25.03], [3.88, 2.66, 25.06], [0.01, 8.41, 25.23], [0.02, 6.27, 25.78], [2.02, 4.9, 27.16], [2.08, 2.8, 27.74], [0.27, 0.16, 27.86], [0.06, 5.56, 27.94], [0.13, 3.43, 28.42], [0.0, 15.15, 7.46], [3.92, 13.04, 8.23], [1.95, 10.31, 8.11], [1.96, 15.93, 8.17], [1.96, 13.85, 8.89], [3.92, 12.57, 10.35], [3.92, 10.4, 10.9], [0.0, 16.16, 10.94], [1.96, 13.33, 11.09], [1.96, 11.2, 11.69], [0.0, 9.85, 13.08], [1.96, 16.26, 13.75], [0.0, 13.45, 13.79], [1.96, 10.64, 13.83], [-0.0, 17.06, 14.5], [1.96, 15.71, 15.93], [1.96, 13.57, 16.6], [0.0, 10.76, 16.64], [0.0, 16.51, 16.68], [-0.0, 14.37, 17.35], [1.96, 13.02, 18.78], [1.96, 10.88, 19.45], [1.96, 16.63, 19.49], [0.0, 13.82, 19.53], [-0.0, 11.68, 20.2], [1.96, 10.33, 21.62], [3.92, 16.74, 22.29], [1.96, 13.94, 22.33], [0.0, 11.13, 22.38], [-0.0, 8.99, 23.05], [3.91, 16.17, 24.46], [3.88, 14.07, 25.19], [1.96, 11.24, 25.35], [1.96, 17.0, 25.17], [1.93, 14.87, 25.91], [3.83, 13.64, 27.43], [3.74, 11.51, 28.14], [1.5, 8.51, 28.22], [1.89, 14.5, 28.09], [1.77, 12.4, 28.87], [3.08, 9.11, 52.31], [1.12, 8.05, 53.02], [1.13, 6.63, 50.87], [3.09, 10.77, 50.68], [3.08, 9.45, 48.7], [1.12, 8.12, 48.78], [1.12, 6.62, 46.74], [3.08, 10.75, 46.74], [3.08, 9.47, 44.74], [1.12, 8.16, 44.74], [1.12, 6.62, 42.74], [3.08, 10.75, 42.74], [3.08, 9.47, 40.73], [1.12, 8.16, 40.73], [1.12, 6.62, 38.73], [3.08, 10.75, 38.73], [3.08, 9.47, 36.73], [1.12, 8.16, 36.73], [1.14, 6.54, 34.75], [3.07, 10.8, 34.83], [3.25, 9.51, 32.9], [1.27, 8.24, 32.91], [1.05, 6.98, 30.82], [3.42, 10.6, 30.86], [3.08, 14.81, 52.31], [1.12, 13.75, 53.02], [1.13, 12.34, 50.87], [3.09, 16.47, 50.68], [3.08, 15.15, 48.7], [1.12, 13.82, 48.78], [1.12, 12.33, 46.74], [3.08, 16.46, 46.74], [3.08, 15.17, 44.74], [1.12, 13.86, 44.74], [1.12, 12.33, 42.74], [3.08, 16.46, 42.74], [3.08, 15.17, 40.73], [1.12, 13.86, 40.73], [1.12, 12.33, 38.73], [3.08, 16.46, 38.73], [3.08, 15.17, 36.73], [1.12, 13.86, 36.73], [1.11, 12.31, 34.79], [3.07, 16.54, 34.75], [2.96, 15.13, 32.88], [1.04, 13.83, 32.82], [1.49, 12.08, 31.1], [2.8, 16.0, 30.74], [3.08, 3.4, 52.31], [1.12, 2.35, 53.02], [1.13, 0.93, 50.87], [3.09, 5.07, 50.68], [3.08, 3.74, 48.7], [1.12, 2.42, 48.78], [1.12, 0.92, 46.74], [3.08, 5.05, 46.74], [3.08, 3.77, 44.74], [1.12, 2.45, 44.74], [1.12, 0.92, 42.74], [3.08, 5.05, 42.74], [3.08, 3.77, 40.73], [1.12, 2.45, 40.73], [1.12, 0.92, 38.73], [3.08, 5.05, 38.73], [3.08, 3.77, 36.73], [1.12, 2.45, 36.73], [1.11, 1.04, 34.61], [3.09, 4.96, 34.65], [3.05, 3.86, 32.45], [1.07, 2.44, 32.4], [0.84, 0.44, 30.78], [2.97, 5.41, 30.64]], "relaxed_positions_A": [[1.96, 6.6, 7.46], [1.96, 4.49, 8.23], [3.91, 1.76, 8.11], [3.91, 7.38, 8.17], [3.92, 5.3, 8.89], [1.96, 4.02, 10.35], [1.96, 1.84, 10.9], [1.96, 7.6, 10.94], [3.92, 4.77, 11.09], [3.92, 2.64, 11.69], [1.96, 1.29, 13.08], [3.92, 7.7, 13.75], [1.96, 4.9, 13.79], [0.0, 2.09, 13.83], [1.96, 8.5, 14.5], [0.0, 7.16, 15.93], [3.92, 5.01, 16.6], [1.96, 2.21, 16.64], [1.96, 7.95, 16.68], [1.96, 5.81, 17.35], [0.0, 4.47, 18.78], [3.92, 2.32, 19.45], [0.0, 8.07, 19.49], [1.96, 5.26, 19.53], [1.96, 3.12, 20.2], [0.0, 1.78, 21.62], [1.96, 8.19, 22.29], [0.0, 5.38, 22.33], [1.96, 2.57, 22.38], [1.96, 0.43, 23.05], [1.96, 7.67, 24.48], [1.97, 5.5, 25.05], [3.85, 2.69, 25.06], [0.01, 8.42, 25.26], [0.01, 6.27, 25.81], [2.02, 4.88, 27.18], [2.09, 2.77, 27.8], [0.26, 0.14, 27.87], [0.05, 5.56, 27.98], [0.13, 3.42, 28.49], [0.0, 15.15, 7.46], [3.92, 13.04, 8.23], [1.95, 10.31, 8.11], [1.96, 15.93, 8.17], [1.96, 13.85, 8.89], [3.92, 12.57, 10.35], [3.92, 10.4, 10.9], [0.0, 16.16, 10.94], [1.96, 13.33, 11.09], [1.96, 11.2, 11.69], [0.0, 9.85, 13.08], [1.96, 16.26, 13.75], [0.0, 13.45, 13.79], [1.96, 10.64, 13.83], [0.0, 17.06, 14.5], [1.96, 15.71, 15.93], [1.96, 13.57, 16.6], [0.0, 10.76, 16.64], [0.0, 16.51, 16.68], [0.0, 14.37, 17.35], [1.96, 13.02, 18.78], [1.96, 10.88, 19.45], [1.96, 16.63, 19.49], [0.0, 13.82, 19.53], [0.0, 11.68, 20.2], [1.96, 10.33, 21.62], [3.92, 16.74, 22.29], [1.96, 13.94, 22.33], [0.0, 11.13, 22.38], [0.0, 8.99, 23.05], [3.92, 16.16, 24.47], [3.89, 14.05, 25.23], [1.98, 11.22, 25.38], [1.96, 16.99, 25.19], [1.93, 14.86, 25.94], [3.83, 13.62, 27.47], [3.73, 11.48, 28.2], [1.53, 8.51, 28.24], [1.9, 14.49, 28.15], [1.77, 12.39, 28.93], [3.08, 9.1, 52.38], [1.13, 8.05, 53.09], [1.13, 6.63, 50.94], [3.09, 10.77, 50.75], [3.09, 9.44, 48.77], [1.13, 8.12, 48.84], [1.12, 6.62, 46.81], [3.08, 10.75, 46.81], [3.08, 9.47, 44.8], [1.13, 8.15, 44.81], [1.12, 6.62, 42.8], [3.08, 10.75, 42.8], [3.08, 9.47, 40.8], [1.13, 8.15, 40.8], [1.12, 6.62, 38.8], [3.08, 10.75, 38.8], [3.08, 9.47, 36.79], [1.13, 8.15, 36.8], [1.15, 6.54, 34.81], [3.08, 10.8, 34.9], [3.25, 9.51, 32.97], [1.27, 8.24, 32.97], [1.08, 7.01, 30.83], [3.44, 10.57, 30.92], [3.08, 14.81, 52.38], [1.13, 13.75, 53.09], [1.13, 12.33, 50.94], [3.09, 16.47, 50.75], [3.09, 15.15, 48.77], [1.13, 13.82, 48.84], [1.12, 12.32, 46.81], [3.08, 16.45, 46.81], [3.08, 15.17, 44.8], [1.13, 13.86, 44.81], [1.12, 12.32, 42.8], [3.08, 16.45, 42.8], [3.08, 15.17, 40.8], [1.13, 13.86, 40.8], [1.12, 12.32, 38.8], [3.08, 16.45, 38.8], [3.08, 15.17, 36.79], [1.13, 13.86, 36.8], [1.11, 12.32, 34.84], [3.08, 16.54, 34.82], [2.96, 15.14, 32.93], [1.04, 13.83, 32.86], [1.51, 12.06, 31.16], [2.82, 16.0, 30.79], [3.08, 3.4, 52.38], [1.13, 2.34, 53.09], [1.13, 0.93, 50.94], [3.09, 5.06, 50.75], [3.09, 3.74, 48.77], [1.13, 2.41, 48.84], [1.12, 0.92, 46.81], [3.08, 5.05, 46.81], [3.08, 3.76, 44.8], [1.13, 2.45, 44.81], [1.12, 0.92, 42.8], [3.08, 5.05, 42.8], [3.08, 3.76, 40.8], [1.13, 2.45, 40.8], [1.12, 0.92, 38.8], [3.08, 5.05, 38.8], [3.08, 3.76, 36.79], [1.13, 2.45, 36.8], [1.12, 1.04, 34.66], [3.1, 4.95, 34.72], [3.06, 3.88, 32.52], [1.07, 2.46, 32.46], [0.86, 0.45, 30.84], [3.0, 5.41, 30.7]], "largest_force_eV_per_A": 0.038}, "run_times": ["structure search with the learned potential PET-MAD and D3 (152 atoms): 240 s on 16 vCPUs (AMD EPYC).", "r²SCAN+rVV10 potentials and edges of a bulk crystal in our DFT code, 2 runs (4 to 5 atoms): 5 to 7 s each on 16 vCPUs (AMD EPYC).", "HSE06 band edges of a bulk crystal in our DFT code (5 atoms): 41 s on 16 vCPUs (AMD EPYC).", "HSE06 band edges of a bulk crystal in our DFT code (4 atoms): 8 s on 16 vCPUs (AMD EPYC).", "r²SCAN+rVV10 relaxation of a slab in our DFT code, 5 runs (72 to 152 atoms): 64 to 1,983 s each on 16 vCPUs (Intel Xeon).", "r²SCAN+rVV10 single point of a slab in our DFT code, 5 runs (72 to 152 atoms): 59 to 538 s each on 16 vCPUs (AMD EPYC, Intel Xeon)."]}